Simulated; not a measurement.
{"series": "Wet etching by OH⁻, with 6 further water molecules: SiF₃ bound to N", "what_changes": "the group that leaves", "about": "These values are gathered from the members' own records, and the series may have further members that aren't given here. A pair of members is compared in the methods that have both. The methods disagree on it if two put it in opposite orders, each by more than any stated margin, and it's otherwise too close to tell if one is within that margin. Signs are counted likewise. A percentage is null where the mean size is within the margin. Agreement between methods doesn't show that they're right.", "quantities": [{"quantity": "the free-energy barrier at 25 °C, in kJ/mol, as the largest rise from the separate reactants, their complex or an intermediate", "methods_and_checks": ["Each cluster is a free molecule, whose name gives the bond that breaks after a dash, or as atoms 1 and 2 of its SMILES, and one step's rate isn't a film's etch rate. The functionals' values are def2-TZVPD single points by PySCF 2.15.1, in SMD water unless another continuum is named, on B3LYP-D4's structures, which a learned potential proposed, and with B3LYP-D4's vibrations. Any CCSD(T) is Psi4 1.11's DLPNO, with MP2's correction to the basis limit and ωB97M-V's solvation. The separate reactants are the cluster alone, and the etchant with its waters, each at 1 mol/L but for water, which is pure. Every method's barrier is along the path whose top is the lowest found by ωB97M-V, though it may start from a minimum beside that path, and every method's highest free energy is on that same path, which needn't be the lowest by the other methods. These calculations missed their check against measurements. ωB97M-V's barriers are 13 kJ/mol (17%) off on average for molecules in water, and order 49 of 53 clearly different pairs rightly, but its differences are about as far off as the measured ones are large. Against films' etch rates it's 27 kJ/mol (30%) off for Si, Ge and their compounds, and 44 (54%) too low for metals' oxides. It orders only 24 of 35 clear pairs of films rightly, and wrongly makes nitride faster than silica in dilute HF, and Ge slower than Si in H₂O₂.", "Water's own path also runs in such a bath, so a barrier above water's doesn't mean that this etchant slows the step."], "members": [{"member": "SiF₃–NHSiH₃", "note": "Associative.", "ωB97M-V": 63.3, "LC-ωPBE-D3(BJ)": 53.3, "ωB97M-V in C-PCM": 62.4}, {"member": "SiF₃–N(SiH₃)₂", "note": "Associative.", "ωB97M-V": 80.7, "PBE0-D3(BJ)": 73.5, "r²SCAN-D4": 63.5, "LC-ωPBE-D3(BJ)": 69.0, "ωB97M-V in C-PCM": 85.8}]}, {"quantity": "the path's highest free energy above the separate reactants at 25 °C, in kJ/mol", "methods_and_checks": ["Each cluster is a free molecule, whose name gives the bond that breaks after a dash, or as atoms 1 and 2 of its SMILES, and one step's rate isn't a film's etch rate. The functionals' values are def2-TZVPD single points by PySCF 2.15.1, in SMD water unless another continuum is named, on B3LYP-D4's structures, which a learned potential proposed, and with B3LYP-D4's vibrations. Any CCSD(T) is Psi4 1.11's DLPNO, with MP2's correction to the basis limit and ωB97M-V's solvation. The separate reactants are the cluster alone, and the etchant with its waters, each at 1 mol/L but for water, which is pure. Every method's barrier is along the path whose top is the lowest found by ωB97M-V, though it may start from a minimum beside that path, and every method's highest free energy is on that same path, which needn't be the lowest by the other methods. These calculations missed their check against measurements. ωB97M-V's barriers are 13 kJ/mol (17%) off on average for molecules in water, and order 49 of 53 clearly different pairs rightly, but its differences are about as far off as the measured ones are large. Against films' etch rates it's 27 kJ/mol (30%) off for Si, Ge and their compounds, and 44 (54%) too low for metals' oxides. It orders only 24 of 35 clear pairs of films rightly, and wrongly makes nitride faster than silica in dilute HF, and Ge slower than Si in H₂O₂.", "Water's own path also runs in such a bath, so a barrier above water's doesn't mean that this etchant slows the step."], "members": [{"member": "SiF₃–NHSiH₃", "ωB97M-V": 38.0, "PBE0-D3(BJ)": 37.5, "r²SCAN-D4": 33.0, "LC-ωPBE-D3(BJ)": 42.4, "ωB97M-V in C-PCM": 36.3}, {"member": "SiF₃–N(SiH₃)₂", "ωB97M-V": 39.3, "PBE0-D3(BJ)": 39.0, "r²SCAN-D4": 35.5, "LC-ωPBE-D3(BJ)": 43.2, "ωB97M-V in C-PCM": 36.7}], "agreement": {"margin": 4.0, "all methods": {"on_each_member's_sign": {"agree": 2, "disagree": 0}, "on_each_pair's_order": {"agree": 0, "disagree": 0, "too_close_to_tell": 1}}, "PBE0-D3(BJ) against ωB97M-V": {"on_each_member's_sign": {"agree": 2, "disagree": 0}, "on_each_pair's_order": {"agree": 0, "disagree": 0, "too_close_to_tell": 1}, "mean_difference": -0.4, "mean_absolute_difference_as_percent_of_the_mean_size": 1.0, "mean_absolute_difference_in_changes_between_members_as_percent_of_their_mean_size": null}, "r²SCAN-D4 against ωB97M-V": {"on_each_member's_sign": {"agree": 2, "disagree": 0}, "on_each_pair's_order": {"agree": 0, "disagree": 0, "too_close_to_tell": 1}, "mean_difference": -4.4, "mean_absolute_difference_as_percent_of_the_mean_size": 11.4, "mean_absolute_difference_in_changes_between_members_as_percent_of_their_mean_size": null}, "LC-ωPBE-D3(BJ) against ωB97M-V": {"on_each_member's_sign": {"agree": 2, "disagree": 0}, "on_each_pair's_order": {"agree": 0, "disagree": 0, "too_close_to_tell": 1}, "mean_difference": 4.15, "mean_absolute_difference_as_percent_of_the_mean_size": 10.7, "mean_absolute_difference_in_changes_between_members_as_percent_of_their_mean_size": null}, "ωB97M-V in C-PCM against ωB97M-V": {"on_each_member's_sign": {"agree": 2, "disagree": 0}, "on_each_pair's_order": {"agree": 0, "disagree": 0, "too_close_to_tell": 1}, "mean_difference": -2.15, "mean_absolute_difference_as_percent_of_the_mean_size": 5.6, "mean_absolute_difference_in_changes_between_members_as_percent_of_their_mean_size": null}}}]}